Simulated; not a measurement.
{"series": "Clusters of 4 atoms on monolayer 1T-HfS₂", "what_changes": "the metal", "about": "These values are gathered from the members' own records, and the series may have further members that aren't given here. A pair of members is compared in the methods that have both. The methods disagree on it if two put it in opposite orders, each by more than any stated margin, and it's otherwise too close to tell if one is within that margin. Signs are counted likewise. A percentage is null where the mean size is within the margin. Agreement between methods doesn't show that they're right.", "quantities": [{"quantity": "heaped less flat, for the whole cluster (positive if flat is lower), in eV", "methods_and_checks": ["Slab DFT in our DFT code, on the lowest flat and heaped clusters that a search with learned potentials and DFT found. Each semilocal method relaxed those, and any hybrid's or VASP's values are single points. A positive binding is a gain. One that breaks or much stretches a bond of the slab counts as reacted, and is used only where no other was found, or where most clusters react. A cluster is heaped if an atom sits on top of others, or stands over 1.2 Å above one and clearly further from the slab, so an upright one counts. Any other is called flat, and can be tilted, puckered or even three-dimensional. Either may be a saddle. This method missed our own marks against measurements. In r²SCAN+rVV10, dimers' binding on metals had a median error of 47% (0.09 eV; always guessing the measured median gives 34%), too strong in 6 of 14, with the right sign in 10 of 11 changes over 0.1 eV. Lone atoms' binding, nearly all on metals, had a median error of 26% (0.53 eV; always guessing the measured median gives 15%), too strong in 21 of 26, with the right sign in 48 of 62 changes over 0.1 eV. Whether the flat cluster of six is the lower gave the observed wetting in 50 of 59 pairs, and wrongly said 'wets' in 9 and 'does not wet' in 0, while guessing that metals alone are wetted gets 50. No nitride, silica or passivated face was among these. The search can miss a form's lowest cluster, and the slab, its mesh or a sheet's cell can be too small. A search of twice the effort from another seed, on 25 random pairs whose surface mostly stays intact, ended over 0.1 eV lower for 8 of 129 structures and as much higher for 1 (by at most 1.2 eV, or 11% of that one's binding against free atoms). It found 6 forms that the first hadn't, and missed 3. With a denser mesh (and a metal one layer thicker) or a wider sheet, the binding per atom of 12 clusters of four against free atoms moved by at most 0.09 eV (2%). Heaped less flat moved by at most 0.11 eV (10% of its mean size), but for one case whose new search missed the lowest heap, by 2.0 eV."], "members": [{"member": "Ag", "note": "Its own record lists doubts.", "r²SCAN+rVV10": -0.54, "PBEsol": -0.75, "rev-vdW-DF2": -0.4, "HSE06+D3(BJ)": -0.49, "r²SCAN+rVV10 in VASP": -0.53}, {"member": "Al", "note": "Its flat form's atoms differ in height by 1.0 Å, so that form isn't a level layer. Its own record lists doubts.", "r²SCAN+rVV10": -0.14, "PBEsol": -0.18, "rev-vdW-DF2": -0.03, "HSE06+D3(BJ)": -0.18}, {"member": "Co", "note": "Its flat form's atoms differ in height by 1.1 Å, so that form isn't a level layer. Its own record lists doubts.", "r²SCAN+rVV10": 1.11, "PBEsol": 2.53, "rev-vdW-DF2": 1.96, "HSE06+D3(BJ)": -0.23}, {"member": "Cu", "note": "Its flat form's atoms differ in height by 1.5 Å, so that form isn't a level layer. Its own record lists doubts.", "r²SCAN+rVV10": -0.49, "PBEsol": -0.63, "rev-vdW-DF2": -0.49, "HSE06+D3(BJ)": -0.54}, {"member": "Fe", "note": "Its own record lists doubts.", "r²SCAN+rVV10": 0.57, "PBEsol": 1.62, "rev-vdW-DF2": 1.1, "HSE06+D3(BJ)": 0.16}, {"member": "In", "note": "Its own record lists doubts.", "r²SCAN+rVV10": 0.79, "PBEsol": 0.79, "rev-vdW-DF2": 0.98, "HSE06+D3(BJ)": 0.83}, {"member": "Mg", "note": "Its flat form's atoms differ in height by 1.0 Å, so that form isn't a level layer. Its own record lists doubts.", "r²SCAN+rVV10": -0.21, "PBEsol": 0.04, "rev-vdW-DF2": -0.06, "HSE06+D3(BJ)": -0.28}, {"member": "Mn", "note": "Its flat form's atoms differ in height by 0.9 Å, so that form isn't a level layer. Its own record lists doubts.", "r²SCAN+rVV10": -0.09, "PBEsol": -0.27, "rev-vdW-DF2": 0.13, "HSE06+D3(BJ)": -0.4}, {"member": "Mo", "note": "Its flat form's atoms differ in height by 1.6 Å, so that form isn't a level layer. A reacted structure lies 0.4 eV lower in r²SCAN+rVV10. Its own record lists doubts.", "r²SCAN+rVV10": -0.57, "PBEsol": -0.61, "rev-vdW-DF2": -0.61, "HSE06+D3(BJ)": -0.43}, {"member": "Nb", "note": "Its flat form's atoms differ in height by 1.7 Å, so that form isn't a level layer. Its own record lists doubts.", "r²SCAN+rVV10": -0.52, "PBEsol": -0.59, "rev-vdW-DF2": -0.59}, {"member": "Ni", "note": "Its own record lists doubts.", "r²SCAN+rVV10": 2.18, "PBEsol": 2.91, "rev-vdW-DF2": 2.23, "HSE06+D3(BJ)": 1.39}, {"member": "Pd", "note": "Its own record lists doubts.", "r²SCAN+rVV10": 1.31, "PBEsol": 1.64, "rev-vdW-DF2": 1.23, "HSE06+D3(BJ)": 1.53}, {"member": "Re", "note": "Its flat form's atoms differ in height by 1.8 Å, so that form isn't a level layer. A reacted structure lies 4.1 eV lower in r²SCAN+rVV10. Its own record lists doubts.", "r²SCAN+rVV10": -0.02, "HSE06+D3(BJ)": -0.08}, {"member": "Ru", "note": "Its flat form's atoms differ in height by 1.1 Å, so that form isn't a level layer. A reacted structure lies 0.4 eV lower in r²SCAN+rVV10. Its own record lists doubts.", "r²SCAN+rVV10": 2.27, "PBEsol": 2.79, "rev-vdW-DF2": 2.3, "HSE06+D3(BJ)": 1.97}, {"member": "Sb", "note": "Its flat form's atoms differ in height by 0.8 Å, so that form isn't a level layer. In PBEsol its lone adatom is another, from a wider search.", "r²SCAN+rVV10": -1.63, "rev-vdW-DF2": -1.54, "HSE06+D3(BJ)": -1.57}, {"member": "Sn", "note": "Its own record lists doubts.", "r²SCAN+rVV10": 1.19, "PBEsol": 0.91, "rev-vdW-DF2": 1.0, "HSE06+D3(BJ)": 1.15}, {"member": "Ta", "note": "Its flat form's atoms differ in height by 1.7 Å, so that form isn't a level layer. A reacted structure lies 2.0 eV lower in r²SCAN+rVV10. Its own record lists doubts.", "r²SCAN+rVV10": -0.42, "PBEsol": -0.29, "rev-vdW-DF2": -0.53, "HSE06+D3(BJ)": -0.15}, {"member": "Ti", "r²SCAN+rVV10": 0.07, "PBEsol": 0.23, "rev-vdW-DF2": -0.11, "HSE06+D3(BJ)": 0.18}, {"member": "W", "note": "Its flat form's atoms differ in height by 1.7 Å, so that form isn't a level layer. A reacted structure lies 3.3 eV lower in r²SCAN+rVV10. Its own record lists doubts.", "r²SCAN+rVV10": -0.22, "rev-vdW-DF2": -0.25}, {"member": "Zn", "note": "Its own record lists doubts.", "r²SCAN+rVV10": 0.49, "PBEsol": 0.35, "rev-vdW-DF2": 0.33, "HSE06+D3(BJ)": 0.48}]}, {"quantity": "binding per atom, against lone adatoms, in eV", "methods_and_checks": ["Slab DFT in our DFT code, on the lowest flat and heaped clusters that a search with learned potentials and DFT found. Each semilocal method relaxed those, and any hybrid's or VASP's values are single points. A positive binding is a gain. One that breaks or much stretches a bond of the slab counts as reacted, and is used only where no other was found, or where most clusters react. A cluster is heaped if an atom sits on top of others, or stands over 1.2 Å above one and clearly further from the slab, so an upright one counts. Any other is called flat, and can be tilted, puckered or even three-dimensional. Either may be a saddle. This method missed our own marks against measurements. In r²SCAN+rVV10, dimers' binding on metals had a median error of 47% (0.09 eV; always guessing the measured median gives 34%), too strong in 6 of 14, with the right sign in 10 of 11 changes over 0.1 eV. Lone atoms' binding, nearly all on metals, had a median error of 26% (0.53 eV; always guessing the measured median gives 15%), too strong in 21 of 26, with the right sign in 48 of 62 changes over 0.1 eV. Whether the flat cluster of six is the lower gave the observed wetting in 50 of 59 pairs, and wrongly said 'wets' in 9 and 'does not wet' in 0, while guessing that metals alone are wetted gets 50. No nitride, silica or passivated face was among these. The search can miss a form's lowest cluster, and the slab, its mesh or a sheet's cell can be too small. A search of twice the effort from another seed, on 25 random pairs whose surface mostly stays intact, ended over 0.1 eV lower for 8 of 129 structures and as much higher for 1 (by at most 1.2 eV, or 11% of that one's binding against free atoms). It found 6 forms that the first hadn't, and missed 3. With a denser mesh (and a metal one layer thicker) or a wider sheet, the binding per atom of 12 clusters of four against free atoms moved by at most 0.09 eV (2%). Heaped less flat moved by at most 0.11 eV (10% of its mean size), but for one case whose new search missed the lowest heap, by 2.0 eV."], "members": [{"member": "Ag", "note": "Its own record lists doubts.", "r²SCAN+rVV10": 0.44, "PBEsol": 0.31, "rev-vdW-DF2": 0.39, "HSE06+D3(BJ)": 0.4}, {"member": "Al", "note": "Its flat form's atoms differ in height by 1.0 Å, so that form isn't a level layer. Its own record lists doubts.", "r²SCAN+rVV10": 0.09, "PBEsol": 0.04, "rev-vdW-DF2": -0.07, "HSE06+D3(BJ)": 0.08}, {"member": "Au", "note": "Its own record lists doubts.", "r²SCAN+rVV10": 1.09, "PBEsol": 0.58, "rev-vdW-DF2": 0.97, "HSE06+D3(BJ)": 1.07}, {"member": "Co", "note": "Its flat form's atoms differ in height by 1.1 Å, so that form isn't a level layer. Its own record lists doubts.", "r²SCAN+rVV10": -0.08, "PBEsol": -0.08, "rev-vdW-DF2": -0.04, "HSE06+D3(BJ)": -0.16}, {"member": "Cu", "note": "Its flat form's atoms differ in height by 1.5 Å, so that form isn't a level layer. Its own record lists doubts.", "r²SCAN+rVV10": -0.21, "PBEsol": -0.4, "rev-vdW-DF2": -0.18, "HSE06+D3(BJ)": -0.1}, {"member": "Fe", "note": "Its own record lists doubts.", "r²SCAN+rVV10": -0.38, "PBEsol": -0.26, "rev-vdW-DF2": -0.25, "HSE06+D3(BJ)": -0.42}, {"member": "In", "note": "Its own record lists doubts.", "r²SCAN+rVV10": -0.16, "PBEsol": -0.16, "rev-vdW-DF2": -0.19, "HSE06+D3(BJ)": -0.17}, {"member": "Mg", "note": "Its flat form's atoms differ in height by 1.0 Å, so that form isn't a level layer. Its own record lists doubts.", "r²SCAN+rVV10": -0.13, "PBEsol": -0.3, "rev-vdW-DF2": -0.18, "HSE06+D3(BJ)": 0.04}, {"member": "Mn", "note": "Its flat form's atoms differ in height by 0.9 Å, so that form isn't a level layer. Its own record lists doubts.", "r²SCAN+rVV10": -0.2, "HSE06+D3(BJ)": -0.06}, {"member": "Mo", "note": "Its flat form's atoms differ in height by 1.6 Å, so that form isn't a level layer. A reacted structure lies 0.4 eV lower in r²SCAN+rVV10. Its own record lists doubts.", "r²SCAN+rVV10": 0.42, "PBEsol": 0.33, "rev-vdW-DF2": 0.43, "HSE06+D3(BJ)": 0.16}, {"member": "Nb", "note": "Its flat form's atoms differ in height by 1.7 Å, so that form isn't a level layer. Its own record lists doubts.", "r²SCAN+rVV10": 0.32, "PBEsol": 0.2, "rev-vdW-DF2": 0.32, "HSE06+D3(BJ)": 0.23}, {"member": "Ni", "note": "Its own record lists doubts.", "PBEsol": -0.4, "rev-vdW-DF2": -0.37, "HSE06+D3(BJ)": -0.37}, {"member": "Pd", "note": "Its own record lists doubts.", "r²SCAN+rVV10": -0.26, "PBEsol": -0.35, "rev-vdW-DF2": -0.27, "HSE06+D3(BJ)": -0.28}, {"member": "Re", "note": "Its flat form's atoms differ in height by 1.8 Å, so that form isn't a level layer. A reacted structure lies 4.1 eV lower in r²SCAN+rVV10. Its own record lists doubts.", "r²SCAN+rVV10": 0.73, "PBEsol": 0.62, "rev-vdW-DF2": 0.69, "HSE06+D3(BJ)": 0.68}, {"member": "Ru", "note": "Its flat form's atoms differ in height by 1.1 Å, so that form isn't a level layer. A reacted structure lies 0.4 eV lower in r²SCAN+rVV10. Its own record lists doubts.", "r²SCAN+rVV10": 0.16, "PBEsol": 0.29, "rev-vdW-DF2": 0.34, "HSE06+D3(BJ)": -0.01}, {"member": "Sb", "note": "Its flat form's atoms differ in height by 0.8 Å, so that form isn't a level layer. In PBEsol its lone adatom is another, from a wider search.", "r²SCAN+rVV10": 1.91, "PBEsol": 1.67, "rev-vdW-DF2": 1.77, "HSE06+D3(BJ)": 1.79}, {"member": "Sn", "note": "Its own record lists doubts.", "r²SCAN+rVV10": 0.65, "PBEsol": 0.23, "rev-vdW-DF2": 0.39, "HSE06+D3(BJ)": 0.81}, {"member": "Ta", "note": "Its flat form's atoms differ in height by 1.7 Å, so that form isn't a level layer. A reacted structure lies 2.0 eV lower in r²SCAN+rVV10. Its own record lists doubts.", "r²SCAN+rVV10": 0.45, "PBEsol": 0.21, "rev-vdW-DF2": 0.38, "HSE06+D3(BJ)": 0.34}, {"member": "Ti", "r²SCAN+rVV10": -0.28, "PBEsol": -0.3, "rev-vdW-DF2": -0.22, "HSE06+D3(BJ)": -0.26}, {"member": "W", "note": "Its flat form's atoms differ in height by 1.7 Å, so that form isn't a level layer. A reacted structure lies 3.3 eV lower in r²SCAN+rVV10. Its own record lists doubts.", "r²SCAN+rVV10": 0.57, "PBEsol": 0.49, "rev-vdW-DF2": 0.55, "HSE06+D3(BJ)": 0.44}, {"member": "Zn", "note": "Its own record lists doubts.", "r²SCAN+rVV10": 0.59, "PBEsol": 0.56, "rev-vdW-DF2": 0.32, "HSE06+D3(BJ)": 0.32}]}, {"quantity": "energy per atom over the bulk metal, in eV", "methods_and_checks": ["Slab DFT in our DFT code, on the lowest flat and heaped clusters that a search with learned potentials and DFT found. Each semilocal method relaxed those, and any hybrid's or VASP's values are single points. A positive binding is a gain. One that breaks or much stretches a bond of the slab counts as reacted, and is used only where no other was found, or where most clusters react. A cluster is heaped if an atom sits on top of others, or stands over 1.2 Å above one and clearly further from the slab, so an upright one counts. Any other is called flat, and can be tilted, puckered or even three-dimensional. Either may be a saddle. This method missed our own marks against measurements. In r²SCAN+rVV10, dimers' binding on metals had a median error of 47% (0.09 eV; always guessing the measured median gives 34%), too strong in 6 of 14, with the right sign in 10 of 11 changes over 0.1 eV. Lone atoms' binding, nearly all on metals, had a median error of 26% (0.53 eV; always guessing the measured median gives 15%), too strong in 21 of 26, with the right sign in 48 of 62 changes over 0.1 eV. Whether the flat cluster of six is the lower gave the observed wetting in 50 of 59 pairs, and wrongly said 'wets' in 9 and 'does not wet' in 0, while guessing that metals alone are wetted gets 50. No nitride, silica or passivated face was among these. The search can miss a form's lowest cluster, and the slab, its mesh or a sheet's cell can be too small. A search of twice the effort from another seed, on 25 random pairs whose surface mostly stays intact, ended over 0.1 eV lower for 8 of 129 structures and as much higher for 1 (by at most 1.2 eV, or 11% of that one's binding against free atoms). It found 6 forms that the first hadn't, and missed 3. With a denser mesh (and a metal one layer thicker) or a wider sheet, the binding per atom of 12 clusters of four against free atoms moved by at most 0.09 eV (2%). Heaped less flat moved by at most 0.11 eV (10% of its mean size), but for one case whose new search missed the lowest heap, by 2.0 eV."], "members": [{"member": "Ag", "note": "Its own record lists doubts.", "r²SCAN+rVV10": 1.25, "PBEsol": 1.08, "rev-vdW-DF2": 1.06}, {"member": "Al", "note": "Its flat form's atoms differ in height by 1.0 Å, so that form isn't a level layer. Its own record lists doubts.", "r²SCAN+rVV10": 1.26, "PBEsol": 0.92, "rev-vdW-DF2": 0.88}, {"member": "Au", "note": "Its own record lists doubts.", "r²SCAN+rVV10": 1.49, "PBEsol": 1.36, "rev-vdW-DF2": 1.24}, {"member": "Co", "note": "Its flat form's atoms differ in height by 1.1 Å, so that form isn't a level layer. Its own record lists doubts.", "r²SCAN+rVV10": 1.42, "PBEsol": 1.04, "rev-vdW-DF2": 1.22}, {"member": "Cu", "note": "Its flat form's atoms differ in height by 1.5 Å, so that form isn't a level layer. Its own record lists doubts.", "r²SCAN+rVV10": 1.43, "PBEsol": 1.19, "rev-vdW-DF2": 1.19}, {"member": "Fe", "note": "Its own record lists doubts.", "r²SCAN+rVV10": 1.65, "PBEsol": 1.24, "rev-vdW-DF2": 1.39}, {"member": "Mg", "note": "Its flat form's atoms differ in height by 1.0 Å, so that form isn't a level layer. Its own record lists doubts.", "r²SCAN+rVV10": 0.43, "PBEsol": 0.26, "rev-vdW-DF2": 0.21}, {"member": "Mo", "note": "Its flat form's atoms differ in height by 1.6 Å, so that form isn't a level layer. A reacted structure lies 0.4 eV lower in r²SCAN+rVV10. Its own record lists doubts.", "r²SCAN+rVV10": 2.49, "PBEsol": 2.16, "rev-vdW-DF2": 2.25}, {"member": "Nb", "note": "Its flat form's atoms differ in height by 1.7 Å, so that form isn't a level layer. Its own record lists doubts.", "r²SCAN+rVV10": 1.98, "PBEsol": 1.72, "rev-vdW-DF2": 1.81}, {"member": "Ni", "note": "Its own record lists doubts.", "r²SCAN+rVV10": 0.99, "PBEsol": 0.61, "rev-vdW-DF2": 0.8}, {"member": "Pd", "note": "Its own record lists doubts.", "r²SCAN+rVV10": 1.03, "PBEsol": 0.76, "rev-vdW-DF2": 0.9}, {"member": "Re", "note": "Its flat form's atoms differ in height by 1.8 Å, so that form isn't a level layer. A reacted structure lies 4.1 eV lower in r²SCAN+rVV10. Its own record lists doubts.", "r²SCAN+rVV10": 3.38, "PBEsol": 3.0, "rev-vdW-DF2": 3.11}, {"member": "Ru", "note": "Its flat form's atoms differ in height by 1.1 Å, so that form isn't a level layer. A reacted structure lies 0.4 eV lower in r²SCAN+rVV10. Its own record lists doubts.", "r²SCAN+rVV10": 1.98, "PBEsol": 1.78, "rev-vdW-DF2": 1.91}, {"member": "Ta", "note": "Its flat form's atoms differ in height by 1.7 Å, so that form isn't a level layer. A reacted structure lies 2.0 eV lower in r²SCAN+rVV10. Its own record lists doubts.", "r²SCAN+rVV10": 2.67, "PBEsol": 2.38, "rev-vdW-DF2": 2.4}, {"member": "Ti", "r²SCAN+rVV10": 1.01, "PBEsol": 0.79, "rev-vdW-DF2": 0.92}, {"member": "W", "note": "Its flat form's atoms differ in height by 1.7 Å, so that form isn't a level layer. A reacted structure lies 3.3 eV lower in r²SCAN+rVV10. Its own record lists doubts.", "r²SCAN+rVV10": 3.45, "PBEsol": 2.97, "rev-vdW-DF2": 3.07}, {"member": "Zn", "note": "Its own record lists doubts.", "r²SCAN+rVV10": 0.91, "PBEsol": 0.78, "rev-vdW-DF2": 0.62}], "agreement": {"margin": 0.04, "all methods": {"on_each_member's_sign": {"agree": 17, "disagree": 0}, "on_each_pair's_order": {"agree": 121, "disagree": 2, "too_close_to_tell": 13}}, "PBEsol against r²SCAN+rVV10": {"on_each_member's_sign": {"agree": 17, "disagree": 0}, "on_each_pair's_order": {"agree": 124, "disagree": 2, "too_close_to_tell": 10}, "mean_difference": -0.281, "mean_absolute_difference_as_percent_of_the_mean_size": 16.6, "mean_absolute_difference_in_changes_between_members_as_percent_of_their_mean_size": 12.7}, "rev-vdW-DF2 against r²SCAN+rVV10": {"on_each_member's_sign": {"agree": 17, "disagree": 0}, "on_each_pair's_order": {"agree": 126, "disagree": 0, "too_close_to_tell": 10}, "mean_difference": -0.226, "mean_absolute_difference_as_percent_of_the_mean_size": 13.3, "mean_absolute_difference_in_changes_between_members_as_percent_of_their_mean_size": 10.1}}}]}